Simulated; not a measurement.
{"material": "Ia-3 La₂O₃(110) on I-42d CdSiAs₂(110)", "family": "junctions of semiconductors and insulators", "design": {"substrate": "CdSiAs2", "film": "La2O3 Ia-3", "fit": 1}, "method": "One abrupt interface between two stoichiometric slabs in vacuum, at 0 K, with the film strained to the substrate. Indices are on the axes of each space group's standard setting. Each crystal was relaxed beforehand in r²SCAN+rVV10 in VASP. The learned potential PET-MAD ranked its faces and endings, and with D3 chose the arrangement, and but for magnetic metals and some other magnets set the film's thinning and inner displacements and each slab's far face, which DFT holds as they are. r²SCAN+rVV10 in our DFT code (PAW, 480 eV, dipole correction) relaxed up to 6 Å on each side of the interface, and the same atoms of each slab alone, for up to three pairs of endings. The values are those of the pair with the highest work of separation less the cost of its two cuts, which is the potential's less what the bare slabs gain in DFT. Band edges are those of the unstrained bulk crystals in HSE06, plus any spin–orbit shift from r²SCAN in VASP, lined up by the atoms' potentials in each slab's middle, and followed to the interface along any field there.", "check_against_measurements": {"summary": "The valence offsets were compared with published measurements on 103 pairs, whatever face was measured, and the conduction offsets on 40, many of them derived from measured gaps. They were 0.91 and 0.93 eV off (root mean square). Half of the valence offsets were within 0.38 eV, but 19 missed by over 1 eV, and the worst by 3.9 eV. Sorted afterwards, those with a face that is said to be made neutral by a partly filled plane, or with a warning of a field, did no better than predicting no change, and those with a gap of over 6 eV were about 1.2 eV off. The work and the dipole are unchecked. About a fifth of the library was added after this comparison: most of its magnets, ordered alloys and semimetals, every crystal of over 24 atoms, and those with Pr, Nd or a noble gas.", "properties": {"valence offset": {"bar": "missed, with a mean error in a change of 0.92 eV, against a bar of 0.35 and 1.76 for predicting no change", "least_change_taken_as_resolved": "0.95 eV"}, "conduction offset": {"bar": "missed, with a mean error in a change of 0.70 eV, against a bar of 0.35 and 1.42 for predicting no change", "least_change_taken_as_resolved": "0.95 eV"}}}, "known_limit": "Our DFT code often warns that a k-mesh, which is shifted off Γ, lacks the crystal's symmetry. For 107 bulk crystals with that warning, the HSE06 gaps were within 0.1 eV of VASP's. Its effect on the slabs is untested.", "warnings": ["Only those faces of La₂O₃ that have small cells were tried, so it may have one of lower energy.", "Nothing tests how far the two crystals would react in time, or whether this interface could be grown. Other faces, endings or oxygen contents can give very different values."], "substrate": {"formula": "CdSiAs2", "space_group": "I-42d", "lattice_lengths_A": [5.9, 5.9, 10.918], "face": "(110)", "cells_in_the_ending": 1, "outer_planes_before_relaxing": "CdSiAs, As at 0.3 Å, CdSiAs at 2.2 Å, As at 2.4 Å", "on_the_relaxed_bare_face": "each element's outermost atom lies at a depth of 0.0 Å for As, 0.9 Å for Cd and 1.0 Å for Si", "hse06_gap_eV": 1.45, "r2scan_rvv10_gap_without_spin_orbit_coupling_eV": 1.13, "spin_orbit_coupling_included": true, "bare_ionisation_energy_eV": 5.32, "bare_electron_affinity_eV": 3.86}, "film": {"formula": "La2O3", "space_group": "Ia-3", "lattice_lengths_A": [11.335, 11.335, 11.335], "face": "(110)", "cells_in_the_ending": 1, "outer_planes_before_relaxing": "La₃O₄, LaO₂ at 0.4 Å, LaO₃ at 2.0 Å, La₃O₃ at 2.4 Å", "on_the_relaxed_bare_face": "each element's outermost atom lies at a depth of 0.0 Å for O and 0.0 Å for La", "note": "The lattice lengths are the unstrained crystal's, and the bare levels the strained film's.", "hse06_gap_eV": 4.91, "r2scan_rvv10_gap_without_spin_orbit_coupling_eV": 3.78, "spin_orbit_coupling_included": true, "bare_ionisation_energy_eV": 5.02, "bare_electron_affinity_eV": 0.11}, "fit": "2 cells of La₂O₃(110) on 4 of CdSiAs₂(110), with [001] along [001], in 182.2 Å² and 376 atoms; the film is strained by +4.1% and −3.7% in the plane and +0.2% along its normal", "values": {"valence_offset_eV": -2.68, "conduction_offset_eV": 0.78, "work_of_separation_J_per_m2": 1.47, "shortest_distance_across_A": 1.65, "interface_dipole_eV": -2.97, "alignment": "straddling (type I), with the lower conduction edge in CdSiAs₂ and the higher valence edge in CdSiAs₂"}, "standard_errors": {"work_of_separation_J_per_m2": 0.04, "valence_offset_eV": 0.12, "conduction_offset_eV": 0.12, "interface_dipole_eV": 0.19, "shortest_distance_across_A": 0.01}, "definitions": {"valence_offset_eV": "The film's valence edge less the substrate's.", "conduction_offset_eV": "The film's conduction edge less the substrate's.", "work_of_separation_J_per_m2": "The energy to part the interface into two relaxed slabs, with the film still strained.", "shortest_distance_across_A": "The shortest distance between an atom of the substrate and one of the film.", "interface_dipole_eV": "How far joining raises the film's levels against the substrate's, from where a common vacuum level puts them.", "standard_errors": "Rough allowances for tied endings, a field in a slab, charge in r²SCAN's bands or a semimetal's gap on the k-mesh. They aren't statistical, and leave out the method's own error."}, "search": ["the learned potential PET-MAD, with D3's dispersion, relaxed 64 placings of 2 pairs of endings, and has a work of separation of 1.46 J/m² for this one", "CdSiAs₂ ends, before relaxing and in one cell of its face, in CdSiAs, As at 0.3 Å, CdSiAs at 2.2 Å, As at 2.4 Å", "La₂O₃ ends, before relaxing and in one cell of its face, in La₃O₄, LaO₂ at 0.4 Å, LaO₃ at 2.0 Å, La₃O₃ at 2.4 Å"], "other_endings": ["in the same DFT with La₂O₃ ending in LaO₃, La₃O₃ at 0.4 Å, La₃O₄ at 2.2 Å, LaO₂ at 2.5 Å, which ranks 0.08 J/m² behind: valence offset −2.43 eV, conduction offset +1.03 eV, dipole −2.58 eV and work of separation 1.38 J/m², with a bare ionisation energy of 5.16 eV for La₂O₃ and O–Si nearest across (its joined cell's furthest atom, of Si, moved 0.89 Å; less sure, for an unsettled relaxation)", "another pair of endings ties with the first, in this ranking or in the potential's alone, so its values could have come first"], "bonding": "shortest distance across 1.65 Å (O–Si, the film's atom first); contacts within 1.17 times their covalent radii and 0.7 Å of both atoms' shortest: O–Si 2.2 per nm² at 1.65–1.68 Å, O–Cd 1.6 per nm² at 2.28–2.40 Å, La–As 6.0 per nm² at 2.94–3.67 Å", "structure": {"cell_A": [[-8.675, 6.629, 0.0], [-10.133, -13.259, 0.0], [0.0, 0.0, 56.0]], "symbols": "As Cd Si As As Cd Si As As Cd Si As As Cd Si As As Cd Si As As Cd Si As As Cd Si As As Cd Si As As Cd Si As As Cd Si As As Cd Si As As Cd Si As As Cd Si As As Cd Si As As Cd Si As As Cd Si As As Cd Si As As Cd Si As As Cd Si As As Cd Si As As Cd Si As As Cd Si As As Cd Si As As Cd Si As As Cd Si As As Cd Si As As Cd Si As As Cd Si As As Cd Si As As Cd Si As As Cd Si As As Cd Si As As Cd Si As As Cd Si As As Cd Si As As Cd Si As As Cd Si As As Cd Si As As Cd Si As As Cd Si As As Cd Si As As Cd Si As As Cd Si As As Cd Si As O La O O La La O O La O La O O O La La O O O La O La O O La La O O La O La O O O La La O O O La O La O O La La O O La O La O O O La La O O O La O La O O La La O O La O La O O O La La O O O La O La O O La La O O La O La O O O La La O O O La O La O O La La O O La O La O O O La La O O O La O La O O La La O O La O La O O O La La O O O La O La O O La La O O La O La O O O La La O O O La O La O O La La O O La O La O O O La La O O O La O La O O La La O O La O La O O O La La O O O La", "substrate_atoms": 176, "positions_from_the_learned_potential_A": [[-9.26, -0.61, 7.27], [-9.72, -3.04, 8.16], [-12.44, -6.49, 8.22], [-12.13, -4.19, 7.76], [-12.73, -0.91, 9.65], [-10.21, -0.02, 9.74], [-6.0, -3.28, 9.81], [-8.24, -4.03, 10.07], [-11.69, -3.99, 11.76], [-11.92, -6.61, 11.94], [-9.43, -3.32, 11.95], [-9.32, -0.96, 12.09], [-8.42, -4.28, 13.85], [-12.84, -3.31, 14.02], [-8.5, -6.63, 14.02], [-12.55, -0.69, 14.19], [-9.12, -0.69, 15.94], [-9.4, -3.31, 16.1], [-11.94, -6.63, 16.1], [-11.86, -4.28, 16.27], [-12.76, -0.96, 18.02], [-8.5, -6.63, 18.19], [-12.84, -3.31, 18.19], [-8.22, -4.01, 18.36], [-11.65, -4.01, 20.11], [-11.94, -6.63, 20.28], [-9.4, -3.31, 20.28], [-9.32, -0.96, 20.44], [-8.42, -4.28, 22.19], [-12.84, -3.31, 22.36], [-8.5, -6.63, 22.36], [-12.55, -0.69, 22.53], [-9.11, -0.7, 24.27], [-9.41, -3.33, 24.45], [-11.92, -6.64, 24.46], [-11.86, -4.28, 24.59], [-12.65, -0.94, 26.32], [-10.15, -0.07, 26.6], [-12.85, -3.3, 26.49], [-8.28, -4.06, 26.71], [-11.73, -3.83, 28.47], [-12.27, -6.39, 28.36], [-9.43, -3.21, 28.61], [-9.19, -0.94, 28.86], [-2.39, -0.61, 7.27], [-2.85, -3.04, 8.16], [-5.57, -6.49, 8.22], [-5.26, -4.19, 7.76], [-5.86, -0.91, 9.65], [-3.34, -0.02, 9.74], [-7.81, 3.35, 9.81], [-10.04, 2.6, 10.07], [-4.82, -3.99, 11.76], [-13.72, 0.02, 11.94], [-2.56, -3.32, 11.95], [-2.45, -0.96, 12.09], [-10.23, 2.35, 13.85], [-5.97, -3.31, 14.02], [-10.31, -0.0, 14.02], [-5.68, -0.69, 14.19], [-2.25, -0.69, 15.94], [-11.21, 3.31, 16.1], [-13.74, -0.0, 16.1], [-4.99, -4.28, 16.27], [-5.89, -0.96, 18.02], [-10.31, -0.0, 18.19], [-5.97, -3.31, 18.19], [-10.02, 2.62, 18.36], [-4.78, -4.01, 20.11], [-13.74, -0.0, 20.28], [-11.21, 3.31, 20.28], [-2.45, -0.96, 20.44], [-10.23, 2.35, 22.19], [-5.97, -3.31, 22.36], [-10.31, -0.0, 22.36], [-5.68, -0.69, 22.53], [-2.2, -0.75, 24.22], [-11.18, 3.25, 24.53], [-13.73, 0.01, 24.44], [-4.99, -4.27, 24.59], [-5.81, -0.96, 26.25], [-3.36, 0.03, 26.38], [-6.06, -3.3, 26.45], [-10.14, 2.57, 26.89], [-5.01, -3.83, 28.46], [-5.26, -6.45, 28.29], [-2.82, -3.04, 28.64], [-2.57, -0.8, 28.68], [-14.33, -7.24, 7.27], [-14.79, -9.67, 8.16], [-7.38, 0.14, 8.22], [-7.06, 2.44, 7.76], [-7.66, 5.72, 9.65], [-15.27, -6.65, 9.74], [-11.07, -9.91, 9.81], [-13.3, -10.66, 10.07], [-6.62, 2.64, 11.76], [-6.85, 0.02, 11.94], [-4.37, 3.31, 11.95], [-14.38, -7.59, 12.09], [-3.36, 2.35, 13.85], [-7.77, 3.31, 14.02], [-3.44, -0.0, 14.02], [-17.62, -7.32, 14.19], [-14.19, -7.32, 15.94], [-4.34, 3.31, 16.1], [-6.87, -0.0, 16.1], [-6.79, 2.35, 16.27], [-7.69, 5.67, 18.02], [-3.44, -0.0, 18.19], [-7.77, 3.31, 18.19], [-13.28, -10.64, 18.36], [-6.59, 2.62, 20.11], [-6.87, -0.0, 20.28], [-4.34, 3.31, 20.28], [-14.39, -7.59, 20.44], [-3.36, 2.35, 22.19], [-7.77, 3.31, 22.36], [-3.44, -0.0, 22.36], [-17.62, -7.32, 22.53], [-14.16, -7.36, 24.25], [-4.32, 3.28, 24.5], [-6.88, 0.02, 24.41], [-6.82, 2.37, 24.62], [-7.66, 5.66, 26.32], [-15.3, -6.66, 26.48], [-7.91, 3.32, 26.5], [-13.31, -10.63, 26.81], [-6.72, 2.73, 28.43], [-6.84, 0.11, 28.38], [-14.65, -9.75, 28.58], [-14.56, -7.49, 28.83], [-7.46, -7.24, 7.27], [-7.91, -9.67, 8.16], [-0.5, 0.14, 8.22], [-10.32, -10.82, 7.76], [-10.93, -7.54, 9.65], [-8.4, -6.65, 9.74], [-12.87, -3.28, 9.81], [-15.11, -4.03, 10.07], [-9.88, -10.62, 11.76], [-18.79, -6.61, 11.94], [-7.63, -9.95, 11.95], [-7.51, -7.59, 12.09], [-15.29, -4.28, 13.85], [-11.03, -9.94, 14.02], [-15.37, -6.63, 14.02], [-10.75, -7.32, 14.19], [-7.31, -7.32, 15.94], [-16.27, -3.31, 16.1], [-8.68, 6.63, 16.1], [-10.05, -10.91, 16.27], [-10.96, -7.59, 18.02], [-15.37, -6.63, 18.19], [-11.03, -9.94, 18.19], [-15.09, -4.01, 18.36], [-9.85, -10.64, 20.11], [-8.68, 6.63, 20.28], [-16.27, -3.31, 20.28], [-7.52, -7.59, 20.44], [-15.29, -4.28, 22.19], [-11.03, -9.94, 22.36], [-15.37, -6.63, 22.36], [-10.75, -7.32, 22.53], [-7.29, -7.35, 24.26], [-16.28, -3.34, 24.46], [-10.12, -13.24, 24.43], [-10.08, -10.89, 24.63], [-10.92, -7.58, 26.41], [-8.43, -6.69, 26.51], [-11.03, -9.97, 26.59], [-15.08, -4.04, 26.7], [-9.83, -10.58, 28.54], [-0.18, 0.08, 28.41], [-7.54, -9.82, 28.6], [-7.53, -7.56, 28.79], [-14.51, -1.8, 48.73], [-3.35, -3.1, 48.67], [-11.99, 1.21, 48.67], [-8.2, -1.41, 48.46], [-5.71, -6.13, 48.49], [-9.96, -2.85, 48.46], [-11.96, -4.1, 48.38], [-7.3, 3.3, 48.25], [-8.02, -9.11, 48.31], [-5.47, -3.55, 48.17], [-13.29, -2.66, 46.93], [-8.9, -3.85, 46.73], [-11.0, 3.19, 46.7], [-10.97, -1.77, 46.73], [-11.13, 0.67, 46.6], [-16.26, -5.79, 46.64], [-8.78, 1.25, 46.5], [-13.55, -0.16, 46.48], [-15.55, -3.48, 46.5], [-8.57, 3.67, 46.38], [-14.93, -6.75, 44.84], [-10.19, -2.96, 44.75], [-12.63, -3.58, 44.77], [-7.74, -6.97, 44.65], [-8.24, -9.35, 44.57], [-3.2, -2.76, 44.56], [-8.06, -1.79, 44.49], [-11.84, 1.39, 44.4], [-5.59, -5.83, 44.39], [-9.55, 4.63, 44.3], [-15.88, -5.84, 42.8], [-8.92, 1.39, 42.72], [-10.89, -2.01, 42.71], [-15.65, -3.35, 42.63], [-13.27, -2.9, 42.59], [-8.18, 3.7, 42.58], [-13.46, -0.49, 42.54], [-13.51, -5.43, 42.46], [-6.86, -4.91, 42.45], [-11.11, 0.38, 42.37], [-10.16, -5.16, 40.86], [-7.69, 0.4, 40.78], [-17.07, -5.42, 40.76], [-12.23, 1.71, 40.67], [-10.06, -2.73, 40.58], [-5.72, -6.04, 40.58], [-7.9, -7.16, 40.48], [-12.46, -3.35, 40.39], [-12.43, -5.85, 40.37], [-9.97, -0.29, 40.29], [-8.28, 4.11, 38.78], [-13.26, -0.55, 38.7], [-16.02, -3.34, 38.7], [-6.66, -4.96, 38.62], [-16.25, -5.86, 38.57], [-11.22, 0.8, 38.57], [-13.88, -5.42, 38.52], [-9.24, -3.45, 38.44], [-10.48, 3.11, 38.43], [-13.65, -2.93, 38.35], [-9.86, -0.14, 36.84], [-5.85, -6.26, 36.77], [-7.57, 3.07, 36.75], [-12.08, -3.65, 36.66], [-3.19, -2.73, 36.56], [-8.26, -9.36, 36.56], [-12.37, 1.51, 36.47], [-16.9, -5.21, 36.37], [-9.93, -2.51, 36.35], [-14.61, -2.0, 36.28], [-10.81, 0.78, 34.74], [-14.01, -5.23, 34.71], [-6.54, -5.32, 34.69], [-10.6, 3.27, 34.57], [-8.22, 3.73, 34.58], [-13.26, -2.93, 34.56], [-9.12, -3.81, 34.57], [-8.41, 1.21, 34.45], [-11.19, -1.64, 34.43], [-16.18, -6.28, 34.41], [-14.51, -1.84, 32.78], [-3.42, -2.93, 32.75], [-12.06, 1.29, 32.77], [-7.92, -1.69, 32.62], [-5.75, -6.02, 32.51], [-10.13, -2.8, 32.6], [-12.28, -3.9, 32.49], [-7.4, 3.42, 32.34], [-8.13, -9.19, 32.41], [-5.69, -3.58, 32.25], [-13.33, -2.43, 30.79], [-8.96, -3.87, 30.08], [-11.15, 3.15, 30.21], [-11.29, -1.53, 31.25], [-11.19, 0.64, 30.59], [-16.41, -5.96, 30.67], [-9.12, 1.55, 31.19], [-13.45, -0.11, 30.5], [-15.63, -3.75, 30.05], [-8.73, 3.73, 30.5], [-5.1, 1.52, 48.73], [-12.76, -6.41, 48.67], [-12.72, -8.73, 48.67], [-8.93, -11.36, 48.46], [-15.11, -9.44, 48.49], [-10.69, -12.79, 48.46], [-2.56, -0.78, 48.38], [-8.03, -6.65, 48.25], [-7.29, 0.83, 48.31], [-14.88, -6.86, 48.17], [-3.89, 0.66, 46.93], [-8.17, 6.09, 46.73], [-11.73, -6.76, 46.7], [-11.7, -11.71, 46.73], [-11.86, -9.27, 46.6], [-6.86, -2.48, 46.64], [-9.51, -8.7, 46.5], [-4.14, 3.16, 46.48], [-6.15, -0.17, 46.5], [-9.29, -6.27, 46.38], [-5.52, -3.44, 44.84], [-0.79, 0.35, 44.75], [-3.22, -0.26, 44.77], [-7.01, 2.98, 44.65], [-7.51, 0.59, 44.57], [-12.6, -6.07, 44.56], [-17.46, -5.1, 44.49], [-12.57, -8.55, 44.4], [-14.99, -9.15, 44.39], [-10.28, -5.31, 44.3], [-6.48, -2.53, 42.8], [-9.65, -8.56, 42.72], [-11.62, -11.95, 42.71], [-6.25, -0.04, 42.63], [-3.87, 0.41, 42.59], [-8.91, -6.25, 42.58], [-4.06, 2.82, 42.54], [-4.1, -2.11, 42.46], [-16.27, -8.23, 42.45], [-11.84, -9.56, 42.37], [-9.43, 4.78, 40.86], [-8.42, -9.54, 40.78], [-7.67, -2.11, 40.76], [-12.96, -8.24, 40.67], [-10.79, -12.67, 40.58], [-15.13, -9.36, 40.58], [-7.17, 2.78, 40.48], [-3.06, -0.03, 40.39], [-3.03, -2.54, 40.37], [-10.7, -10.23, 40.29], [-9.01, -5.83, 38.78], [-3.86, 2.77, 38.7], [-6.62, -0.02, 38.7], [-16.07, -8.28, 38.62], [-6.85, -2.55, 38.57], [-11.95, -9.15, 38.57], [-4.48, -2.1, 38.52], [-8.51, 6.5, 38.44], [-11.21, -6.84, 38.43], [-4.24, 0.39, 38.35], [-10.58, -10.08, 36.84], [-5.12, 3.69, 36.77], [-8.29, -6.88, 36.75], [-2.68, -0.33, 36.66], [-12.59, -6.04, 36.56], [-7.53, 0.59, 36.56], [-13.1, -8.43, 36.47], [-7.5, -1.89, 36.37], [-10.66, -12.46, 36.35], [-5.2, 1.32, 36.28], [-11.57, -9.16, 34.73], [-4.58, -1.96, 34.65], [-15.93, -8.7, 34.64], [-11.34, -6.68, 34.57], [-8.97, -6.2, 34.61], [-3.84, 0.4, 34.58], [-8.37, 6.12, 34.57], [-9.15, -8.73, 34.45], [-11.95, -11.55, 34.48], [-6.8, -2.96, 34.39], [-5.06, 1.52, 32.83], [-12.83, -6.23, 32.72], [-12.85, -8.7, 32.73], [-17.25, -4.94, 32.66], [-15.17, -9.34, 32.49], [-10.82, -12.67, 32.59], [-2.79, -0.64, 32.53], [-8.18, -6.46, 32.4], [-7.39, 0.77, 32.36], [-15.13, -6.9, 32.31], [-3.89, 0.72, 30.87], [-8.17, 6.03, 30.7], [-11.74, -6.67, 30.66], [-12.01, -11.36, 31.23], [-11.92, -9.19, 30.57], [-6.89, -2.47, 30.63], [-9.83, -8.56, 31.2], [-4.18, 2.99, 30.11], [-6.03, -0.38, 30.56], [-9.52, -6.31, 30.56]], "relaxed_positions_A": [[-9.26, -0.61, 7.27], [-9.72, -3.04, 8.16], [-12.44, -6.49, 8.22], [-12.13, -4.19, 7.76], [-12.73, -0.91, 9.65], [-10.21, -0.02, 9.74], [-6.0, -3.28, 9.81], [-8.24, -4.03, 10.07], [-11.69, -3.99, 11.76], [-11.92, -6.61, 11.94], [-9.43, -3.32, 11.95], [-9.32, -0.96, 12.09], [-8.42, -4.28, 13.85], [-12.84, -3.31, 14.02], [-8.5, -6.63, 14.02], [-12.55, -0.69, 14.19], [-9.12, -0.69, 15.94], [-9.4, -3.31, 16.1], [-11.94, -6.63, 16.1], [-11.86, -4.28, 16.27], [-12.76, -0.96, 18.02], [-8.5, -6.63, 18.19], [-12.84, -3.31, 18.19], [-8.22, -4.01, 18.36], [-11.65, -4.01, 20.11], [-11.94, -6.63, 20.28], [-9.4, -3.31, 20.28], [-9.32, -0.96, 20.44], [-8.42, -4.28, 22.19], [-12.84, -3.31, 22.36], [-8.5, -6.63, 22.36], [-12.55, -0.69, 22.53], [-9.12, -0.71, 24.26], [-9.42, -3.34, 24.46], [-11.93, -6.65, 24.46], [-11.87, -4.29, 24.6], [-12.66, -0.94, 26.33], [-10.14, -0.06, 26.59], [-12.85, -3.29, 26.49], [-8.29, -4.04, 26.74], [-11.71, -3.84, 28.47], [-12.3, -6.4, 28.39], [-9.44, -3.19, 28.65], [-9.19, -0.92, 28.86], [-2.39, -0.61, 7.27], [-2.85, -3.04, 8.16], [-5.57, -6.49, 8.22], [-5.26, -4.19, 7.76], [-5.86, -0.91, 9.65], [-3.34, -0.02, 9.74], [-7.81, 3.35, 9.81], [-10.04, 2.6, 10.07], [-4.82, -3.99, 11.76], [-13.72, 0.02, 11.94], [-2.56, -3.32, 11.95], [-2.45, -0.96, 12.09], [-10.23, 2.35, 13.85], [-5.97, -3.31, 14.02], [-10.31, 0.0, 14.02], [-5.68, -0.69, 14.19], [-2.25, -0.69, 15.94], [-11.21, 3.31, 16.1], [-13.74, 0.0, 16.1], [-4.99, -4.28, 16.27], [-5.89, -0.96, 18.02], [-10.31, 0.0, 18.19], [-5.97, -3.31, 18.19], [-10.02, 2.62, 18.36], [-4.78, -4.01, 20.11], [-13.74, 0.0, 20.28], [-11.21, 3.31, 20.28], [-2.45, -0.96, 20.44], [-10.23, 2.35, 22.19], [-5.97, -3.31, 22.36], [-10.31, 0.0, 22.36], [-5.68, -0.69, 22.53], [-2.21, -0.76, 24.21], [-11.19, 3.24, 24.53], [-13.73, 0.01, 24.44], [-5.0, -4.28, 24.6], [-5.82, -0.97, 26.25], [-3.38, 0.06, 26.36], [-6.06, -3.3, 26.46], [-10.14, 2.59, 26.9], [-5.0, -3.85, 28.46], [-5.3, -6.47, 28.31], [-2.82, -3.03, 28.65], [-2.62, -0.79, 28.66], [-14.33, -7.24, 7.27], [-14.79, -9.67, 8.16], [-7.38, 0.14, 8.22], [-7.06, 2.44, 7.76], [-7.66, 5.72, 9.65], [-15.27, -6.65, 9.74], [-11.07, -9.91, 9.81], [-13.3, -10.66, 10.07], [-6.62, 2.64, 11.76], [-6.85, 0.02, 11.94], [-4.37, 3.31, 11.95], [-14.38, -7.59, 12.09], [-3.36, 2.35, 13.85], [-7.77, 3.31, 14.02], [-3.44, 0.0, 14.02], [-17.62, -7.32, 14.19], [-14.19, -7.32, 15.94], [-4.34, 3.31, 16.1], [-6.87, 0.0, 16.1], [-6.79, 2.35, 16.27], [-7.69, 5.67, 18.02], [-3.44, 0.0, 18.19], [-7.77, 3.31, 18.19], [-13.28, -10.64, 18.36], [-6.59, 2.62, 20.11], [-6.87, 0.0, 20.28], [-4.34, 3.31, 20.28], [-14.39, -7.59, 20.44], [-3.36, 2.35, 22.19], [-7.77, 3.31, 22.36], [-3.44, 0.0, 22.36], [-17.62, -7.32, 22.53], [-14.16, -7.37, 24.25], [-4.33, 3.27, 24.5], [-6.89, 0.02, 24.41], [-6.83, 2.36, 24.62], [-7.68, 5.66, 26.34], [-15.34, -6.63, 26.45], [-7.91, 3.32, 26.5], [-13.32, -10.6, 26.83], [-6.72, 2.73, 28.44], [-6.84, 0.12, 28.39], [-14.66, -9.73, 28.61], [-14.6, -7.48, 28.8], [-7.46, -7.24, 7.27], [-7.91, -9.67, 8.16], [-0.5, 0.14, 8.22], [-10.32, -10.82, 7.76], [-10.93, -7.54, 9.65], [-8.4, -6.65, 9.74], [-12.87, -3.28, 9.81], [-15.11, -4.03, 10.07], [-9.88, -10.62, 11.76], [-18.79, -6.61, 11.94], [-7.63, -9.95, 11.95], [-7.51, -7.59, 12.09], [-15.29, -4.28, 13.85], [-11.03, -9.94, 14.02], [-15.37, -6.63, 14.02], [-10.75, -7.32, 14.19], [-7.31, -7.32, 15.94], [-16.27, -3.31, 16.1], [-8.68, 6.63, 16.1], [-10.05, -10.91, 16.27], [-10.96, -7.59, 18.02], [-15.37, -6.63, 18.19], [-11.03, -9.94, 18.19], [-15.09, -4.01, 18.36], [-9.85, -10.64, 20.11], [-8.68, 6.63, 20.28], [-16.27, -3.31, 20.28], [-7.52, -7.59, 20.44], [-15.29, -4.28, 22.19], [-11.03, -9.94, 22.36], [-15.37, -6.63, 22.36], [-10.75, -7.32, 22.53], [-7.29, -7.37, 24.25], [-16.28, -3.36, 24.48], [-10.13, -13.25, 24.44], [-10.09, -10.9, 24.63], [-10.94, -7.58, 26.42], [-8.46, -6.66, 26.46], [-11.03, -9.96, 26.59], [-15.08, -4.01, 26.74], [-9.83, -10.57, 28.54], [-0.22, 0.09, 28.44], [-7.55, -9.79, 28.63], [-7.59, -7.53, 28.77], [-14.48, -1.81, 48.78], [-3.33, -3.11, 48.72], [-11.97, 1.2, 48.72], [-8.17, -1.43, 48.51], [-5.68, -6.14, 48.54], [-9.93, -2.86, 48.51], [-11.93, -4.11, 48.43], [-7.27, 3.28, 48.3], [-7.99, -9.13, 48.36], [-5.45, -3.56, 48.22], [-13.26, -2.67, 46.99], [-8.87, -3.86, 46.79], [-10.97, 3.18, 46.75], [-10.95, -1.78, 46.78], [-11.11, 0.66, 46.65], [-16.23, -5.81, 46.69], [-8.75, 1.23, 46.56], [-13.52, -0.17, 46.53], [-15.52, -3.49, 46.55], [-8.54, 3.66, 46.43], [-14.9, -6.77, 44.89], [-10.16, -2.98, 44.8], [-12.6, -3.59, 44.83], [-7.71, -6.98, 44.71], [-8.21, -9.36, 44.62], [-3.17, -2.77, 44.62], [-8.03, -1.8, 44.55], [-11.82, 1.38, 44.45], [-5.56, -5.85, 44.44], [-9.52, 4.62, 44.35], [-15.86, -5.86, 42.85], [-8.9, 1.37, 42.77], [-10.86, -2.02, 42.77], [-15.62, -3.36, 42.69], [-13.25, -2.92, 42.64], [-8.15, 3.68, 42.64], [-13.44, -0.5, 42.59], [-13.48, -5.44, 42.51], [-6.84, -4.92, 42.5], [-11.08, 0.37, 42.43], [-10.13, -5.18, 40.91], [-7.67, 0.39, 40.84], [-17.04, -5.44, 40.82], [-12.2, 1.69, 40.73], [-10.04, -2.74, 40.63], [-5.7, -6.06, 40.63], [-7.87, -7.18, 40.54], [-12.44, -3.36, 40.44], [-12.41, -5.87, 40.42], [-9.95, -0.3, 40.35], [-8.26, 4.1, 38.84], [-13.23, -0.56, 38.76], [-16.0, -3.35, 38.75], [-6.64, -4.98, 38.67], [-16.23, -5.88, 38.62], [-11.19, 0.78, 38.62], [-13.86, -5.43, 38.57], [-9.21, -3.46, 38.49], [-10.45, 3.09, 38.49], [-13.62, -2.94, 38.41], [-9.83, -0.15, 36.9], [-5.83, -6.27, 36.83], [-7.54, 3.05, 36.8], [-12.06, -3.66, 36.71], [-3.16, -2.74, 36.61], [-8.23, -9.37, 36.62], [-12.35, 1.5, 36.52], [-16.87, -5.22, 36.42], [-9.91, -2.53, 36.41], [-14.58, -2.01, 36.33], [-10.78, 0.77, 34.77], [-13.99, -5.24, 34.75], [-6.52, -5.34, 34.73], [-10.57, 3.26, 34.62], [-8.18, 3.71, 34.61], [-13.23, -2.95, 34.6], [-9.1, -3.83, 34.62], [-8.37, 1.18, 34.5], [-11.17, -1.65, 34.49], [-16.17, -6.28, 34.43], [-14.5, -1.86, 32.81], [-3.39, -2.95, 32.79], [-12.07, 1.27, 32.82], [-7.89, -1.7, 32.65], [-5.74, -6.03, 32.51], [-10.1, -2.8, 32.64], [-12.25, -3.92, 32.52], [-7.36, 3.42, 32.36], [-8.12, -9.19, 32.42], [-5.67, -3.58, 32.28], [-13.28, -2.46, 30.83], [-8.95, -3.85, 30.11], [-11.14, 3.14, 30.2], [-11.27, -1.52, 31.32], [-11.19, 0.64, 30.6], [-16.4, -5.96, 30.67], [-9.19, 1.6, 31.34], [-13.45, -0.15, 30.5], [-15.64, -3.72, 30.09], [-8.72, 3.73, 30.53], [-5.08, 1.5, 48.78], [-12.73, -6.43, 48.72], [-12.69, -8.75, 48.72], [-8.9, -11.37, 48.51], [-15.08, -9.45, 48.54], [-10.66, -12.8, 48.51], [-2.53, -0.8, 48.43], [-8.0, -6.66, 48.3], [-7.26, 0.82, 48.36], [-14.85, -6.87, 48.22], [-3.86, 0.64, 46.99], [-8.15, 6.08, 46.79], [-11.7, -6.77, 46.75], [-11.68, -11.73, 46.78], [-11.84, -9.29, 46.65], [-6.83, -2.49, 46.69], [-9.48, -8.71, 46.56], [-4.12, 3.15, 46.53], [-6.12, -0.18, 46.55], [-9.27, -6.28, 46.43], [-5.5, -3.45, 44.89], [-0.76, 0.34, 44.8], [-3.2, -0.28, 44.83], [-6.98, 2.96, 44.71], [-7.49, 0.58, 44.62], [-12.58, -6.09, 44.62], [-17.43, -5.12, 44.55], [-12.54, -8.57, 44.45], [-14.96, -9.16, 44.44], [-10.25, -5.32, 44.35], [-6.45, -2.54, 42.85], [-9.63, -8.57, 42.77], [-11.59, -11.97, 42.77], [-6.22, -0.05, 42.69], [-3.84, 0.4, 42.64], [-8.88, -6.26, 42.64], [-4.03, 2.81, 42.59], [-4.08, -2.13, 42.51], [-16.24, -8.24, 42.5], [-11.81, -9.58, 42.43], [-9.4, 4.77, 40.91], [-8.39, -9.56, 40.84], [-7.64, -2.12, 40.82], [-12.93, -8.25, 40.73], [-10.77, -12.68, 40.63], [-15.1, -9.37, 40.63], [-7.14, 2.77, 40.54], [-3.03, -0.05, 40.44], [-3.0, -2.55, 40.42], [-10.68, -10.25, 40.35], [-8.98, -5.85, 38.84], [-3.83, 2.76, 38.76], [-6.59, -0.04, 38.75], [-16.04, -8.29, 38.67], [-6.82, -2.56, 38.62], [-11.92, -9.16, 38.62], [-4.45, -2.12, 38.57], [-8.48, 6.48, 38.49], [-11.18, -6.85, 38.49], [-4.22, 0.38, 38.41], [-10.56, -10.1, 36.9], [-5.1, 3.67, 36.83], [-8.27, -6.89, 36.8], [-2.65, -0.35, 36.71], [-12.57, -6.05, 36.61], [-7.5, 0.58, 36.62], [-13.08, -8.45, 36.52], [-7.47, -1.9, 36.42], [-10.64, -12.47, 36.41], [-5.18, 1.3, 36.33], [-11.53, -9.17, 34.77], [-4.55, -1.98, 34.69], [-15.91, -8.7, 34.68], [-11.31, -6.68, 34.63], [-8.93, -6.22, 34.64], [-3.81, 0.38, 34.62], [-8.36, 6.11, 34.61], [-9.11, -8.76, 34.49], [-11.94, -11.56, 34.55], [-6.77, -2.97, 34.41], [-5.06, 1.49, 32.86], [-12.81, -6.25, 32.76], [-12.84, -8.7, 32.79], [-17.24, -4.95, 32.67], [-15.14, -9.35, 32.53], [-10.8, -12.69, 32.62], [-2.77, -0.66, 32.56], [-8.18, -6.43, 32.41], [-7.39, 0.76, 32.37], [-15.12, -6.9, 32.33], [-3.88, 0.71, 30.9], [-8.18, 6.05, 30.72], [-11.77, -6.69, 30.66], [-12.04, -11.33, 31.35], [-11.91, -9.2, 30.59], [-6.86, -2.46, 30.64], [-9.85, -8.53, 31.27], [-4.16, 3.0, 30.13], [-6.03, -0.37, 30.6], [-9.55, -6.29, 30.58]], "largest_force_eV_per_A": 0.067}, "run_times": ["structure search with the learned potential PET-MAD and D3 (376 atoms): 1,281 s on 16 vCPUs (AMD EPYC).", "r²SCAN+rVV10 potentials and edges of a bulk crystal in our DFT code, 2 runs (8 to 40 atoms): 9 to 14 s each on 16 vCPUs (AMD EPYC, Intel Xeon).", "HSE06 band edges of a bulk crystal in our DFT code (8 atoms): 12 s on 16 vCPUs (AMD EPYC).", "HSE06 band edges of a bulk crystal in our DFT code (40 atoms): 18 s on 60 vCPUs (AMD EPYC).", "r²SCAN+rVV10 relaxation of a slab in our DFT code, 4 runs (376 atoms): 3,815 to 4,852 s each on 60 vCPUs (Intel Xeon).", "r²SCAN+rVV10 single point of a slab in our DFT code, 2 runs (376 atoms): 631 to 1,227 s each on 60 vCPUs (Intel Xeon).", "r²SCAN+rVV10 relaxation of a slab in our DFT code, 3 runs (176 to 200 atoms): 427 to 517 s each on 16 vCPUs (AMD EPYC, Intel Xeon).", "r²SCAN+rVV10 single point of a slab in our DFT code, 3 runs (176 to 200 atoms): 176 to 353 s each on 16 vCPUs (AMD EPYC, Intel Xeon)."]}